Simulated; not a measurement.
{"series": "Competing phases: perovskite BaTiO₃ with n times 1 Y for Ba and 1 Al for Ti, with its cations in a quasi-random order, stress-free", "what_changes": "the share", "about": "These values are gathered from the members' own records, and the series may have further members that aren't given here. A pair of members is compared in the methods that have both. The methods disagree on it if two put it in opposite orders, each by more than any stated margin, and it's otherwise too close to tell if one is within that margin. Signs are counted likewise. A percentage is null where the mean size is within the margin. Agreement between methods doesn't show that they're right.", "quantities": [{"quantity": "its energy over the compounds into which it could split, in meV per formula unit", "methods_and_checks": ["DFT in VASP at 0 K, in small ordered cells, from structures that the learned potential PET-MAD proposed. Each functional has its own relaxations, but for HSE06, which is on the r²SCAN+rVV10 structures. For such cells it has no check against measurements. A doped cell is one arrangement in one shape of cell, either of which can decide the sign of a change."], "members": [{"member": "n = 1 in 8 formula units, Ba₇YTi₇AlO₂₄", "r²SCAN+rVV10": 199.6, "PBEsol": 177.8, "LDA": 180.3, "HSE06": 197.0}, {"member": "n = 2 in 8 formula units, Ba₆Y₂Ti₆Al₂O₂₄", "note": "As the cell repeats, its added Y and Al atoms form endless rows of sites under 4 Å apart.", "r²SCAN+rVV10": 336.6, "PBEsol": 304.6, "LDA": 310.2, "HSE06": 330.0}, {"member": "n = 3 in 8 formula units, Ba₅Y₃Ti₅Al₃O₂₄", "note": "As the cell repeats, its added Y and Al atoms form endless sheets of sites under 4 Å apart.", "r²SCAN+rVV10": 424.2, "PBEsol": 383.3, "LDA": 386.8, "HSE06": 420.3}, {"member": "n = 4 in 8 formula units, Ba₄Y₄Ti₄Al₄O₂₄", "note": "As the cell repeats, its added Y and Al atoms form an endless network of sites under 4 Å apart.", "r²SCAN+rVV10": 467.0, "PBEsol": 416.3, "LDA": 424.1, "HSE06": 457.9}, {"member": "n = 6 in 8 formula units, Ba₂Y₆Ti₂Al₆O₂₄", "note": "As the cell repeats, its remaining Ba and Ti atoms form endless rows of sites under 4 Å apart.", "r²SCAN+rVV10": 329.6, "PBEsol": 307.1, "LDA": 305.5, "HSE06": 334.0}], "agreement": {"margin": 1.5, "all methods": {"on_each_member's_sign": {"agree": 5, "disagree": 0}, "on_each_pair's_order": {"agree": 9, "disagree": 1}}, "PBEsol against r²SCAN+rVV10": {"on_each_member's_sign": {"agree": 5, "disagree": 0}, "on_each_pair's_order": {"agree": 9, "disagree": 1}, "mean_difference": -33.6, "mean_absolute_difference_as_percent_of_the_mean_size": 9.6, "mean_absolute_difference_in_changes_between_members_as_percent_of_their_mean_size": 12.1}, "LDA against r²SCAN+rVV10": {"on_each_member's_sign": {"agree": 5, "disagree": 0}, "on_each_pair's_order": {"agree": 10, "disagree": 0}, "mean_difference": -30.0, "mean_absolute_difference_as_percent_of_the_mean_size": 8.5, "mean_absolute_difference_in_changes_between_members_as_percent_of_their_mean_size": 9.6}, "HSE06 against r²SCAN+rVV10": {"on_each_member's_sign": {"agree": 5, "disagree": 0}, "on_each_pair's_order": {"agree": 9, "disagree": 1}, "mean_difference": -3.56, "mean_absolute_difference_as_percent_of_the_mean_size": 1.5, "mean_absolute_difference_in_changes_between_members_as_percent_of_their_mean_size": 4.9}}}]}